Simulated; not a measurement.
{"formula": "Ba6Zn6HfS14", "space_group": "I4/mcm", "property": "effective masses", "method": {"name": "r²SCAN without spin–orbit coupling or phonons, as the bare bands' conductivity masses, averaged over each edge's carriers at 300 K", "program": "The DFT code and BoltzTraP2 26.3.1", "known_error": "In our tests against HSE06 with spin–orbit coupling, r²SCAN's mean masses were 8% off for the electrons of 12 semiconductors and 13% off for the holes of nine, which were mostly too light."}, "notes": ["A carrier's mass is the harmonic mean over directions.", "The distance to the next band is the least at one k-point, among the states within 0.1 eV of the edge.", "Spin–orbit coupling splits a degenerate valence top, and can make the holes' density-of-states mass lighter.", "The remaining notes are on the crystal's structure and ground state.", "The gap in r²SCAN is typically 20 to 30% too narrow, by our tests.", "With spin–orbit coupling a gap in r²SCAN is usually too narrow, so it needn't be nearer the real one than the gap without."], "caution": "The crystal's structure or ground state is in some doubt; see the notes after the results.", "values": {"electron_mass_mₑ": 1.5, "electron_masses_by_direction_mₑ": {"in the ab plane": 3.1, "along c": 0.75}, "electron_density_of_states_mass_mₑ": 3.8, "effective_density_of_conduction_states_at_300_K_per_cm3": 1.8e+20, "conduction_bottom_at": "Γ", "distance_to_the_next_conduction_band_eV": 0.0, "hole_mass_mₑ": 2.7, "hole_masses_by_direction_mₑ": {"in the ab plane": 3.9, "along c": 1.7}, "hole_density_of_states_mass_mₑ": 3.9, "effective_density_of_valence_states_at_300_K_per_cm3": 2e+20, "valence_top_at": "Γ", "distance_to_the_next_valence_band_eV": 0.0}, "structure": {"cell": {"a": 16.4, "c": 9.85}, "sites": [["Ba", "8h", 0.2295, 0.7295, 0], ["Ba", "16j", 0.1975, 0, 0.25], ["Zn", "8h", 0.3827, 0.8827, 0], ["Zn", "16l", 0.0889, 0.5889, 0.1499], ["Hf", "4c", 0, 0, 0], ["S", "4a", 0, 0, 0.25], ["S", "4b", 0, 0.5, 0.25], ["S", "16k", 0.0155, 0.6721, 0], ["S", "16k", 0.1112, 0.1117, 0], ["S", "16l", 0.1678, 0.6678, 0.2916]], "relaxed_in": "r²SCAN", "starting_structure": "a guess, made by putting other elements into another crystal's structure, and relaxing or resizing it with learned potentials"}, "ground_state": {"method": "r²SCAN", "program": "dft", "energy_above_hull_meV_per_atom": 3, "magnetic_order": "none"}, "notes_on_the_results": {"notes": ["Two bands meet at the conduction bottom, to within 5 meV.", "Two bands meet at the valence top, to within 5 meV.", "The remaining notes are on the crystal's structure and ground state.", "The ground state's band edges weren't searched for again with spin–orbit coupling, so its gap with that may be too wide."]}, "run_times": {"this_property": ["r²SCAN single point with band energies, 7 runs (54 atoms, 3×3×3 k-mesh): from 20 s (bands at 2 k-points) to 9.0 min (bands at 320 k-points) on 16 vCPUs, summing to 25 min.", "BoltzTraP2, band interpolation and Boltzmann transport (54 atoms, 12 bands, 336 irreducible k-points): 4 s on 4 vCPUs (Intel Xeon).", "Together these used 6.6 vCPU-hours."]}}